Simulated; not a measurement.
{"title": "C dissolved in ZrSi₂, between its sites and at its vacancies", "series": ["C in silicides, at vacancies", "C in silicides, between the sites", "Light impurities in ZrSi₂, at Si vacancies", "Light impurities in ZrSi₂, at Zr vacancies", "Light impurities in ZrSi₂, between the sites"], "method": "Plane-wave PAW DFT in VASP 6.6.1, in a neutral periodic cell of the ideal crystal, of fixed size, with no spin–orbit coupling. The supercells have no spin, though PBEsol tested the guest's main structures for a moment. The learned potentials PET-MAD-S 1.6 and PET-OMat-S 1.0 proposed structures and shaped the optimiser's steps, and give none of the values. r²SCAN relaxed them with quicker settings: a coarse 2×2×2 k-mesh, a smearing of 0.2 eV, a cutoff of 400 eV, and softer PAW datasets, some with fewer semicore shells. Those also gave the guest's force constants, by central differences with the host held still. Its final energies are single points at 500 eV, with the recommended or harder datasets, on a 4×4×4 mesh in the coarse mesh's density (Harris's energy), extrapolated from a smearing of 0.1 eV to none. For those each structure was given any symmetry that it had within 0.1 Å, and stretched to those datasets' lattice, which was relaxed at 800 eV. r²SCAN+rVV10, PBEsol and RPBE gave single points at those structures on the coarse mesh, stretched to each one's own lattice (for r²SCAN+rVV10 only to first order, by the pressure), and take r²SCAN's correction for the mesh and its force constants. Each relaxed its own gases and elements.", "search": "Each potential relaxed the guest from starts all over the crystal and within 2.8 Å of each vacancy, and shook the lowest forms. Forms with a neighbour of another element in the vacancy, and the guest at that neighbour's site, were also sought. r²SCAN screened the unlike low ones by single points, and relaxed the likeliest. A lower form can be missed, and the guest meets no other defect or guest. Twenty random cases were searched again, harder and from another seed but with the same potentials. They gave no lower interstitial, and one trap that was 0.04 eV lower. ", "definitions": "A solution energy is that of putting one guest atom in the crystal, in the lowest form found, and is positive where that costs energy. It's static unless it has the zero-point energies, of the guest and the gas alone. At a vacancy the guest may take the empty site or lie beside it, and the removed atom joins its own pure element (diamond-cubic Si; hexagonal close-packed Zr), so those energies are lower in a crystal that is poor in that element, and the sites are not for one equilibrium. A binding energy is that gained when an interstitial guest meets a vacancy that is already there. A solubility is the guests per host atom in equilibrium with 1 bar of each named gas, for an ideal gas and guests that don't meet. Above about −2 it only says how far the guest's activity must fall for the solution to be dilute, and any compound that the guest forms with the host would cap it. Values at a temperature count the guest's own harmonic vibrations and its equivalent places, but not the host's vibrations, expansion, melting or changes of phase, which can be worth a decade or two. A relaxation volume is the defect's swelling of the crystal at a fixed shape: the rise in the cell's pressure times its volume, over the bulk modulus for an even scaling of the perfect crystal. A free crystal's can differ much where the crystal is anisotropic or its atoms shift under pressure, and a small one even in sign. The strain energy is roughly what the even swelling would release, and hasn't been taken off.", "known_errors": "We found no sound measurement for this sort of guest and host, so these values are unchecked. In tests, a still finer mesh moved solution and binding energies by up to 0.07 eV (6%) in eight cases, harder datasets at 600 eV by up to 0.04 eV (1%) in six, and a self-consistent density moved five solution energies by up to 0.03 eV (1%). Seventeen metals' vacancies were within 3% of a second program's. The fine mesh's own correction can be 0.6 eV (20 to 60%), so the other methods, which borrow it, aren't wholly independent. The cell's size wasn't tested. Relaxation volumes come from the coarse mesh, and were up to 12% off for five interstitials, and probably about 20% for copper's vacancy, though one doubtful test gave 50%.", "host": {"name": "ZrSi₂", "structure": "ZrSi₂ type (C49)", "space_group": "Cmcm (63)", "r²SCAN lattice constants, Å": [3.688, 14.867, 3.666], "r²SCAN bulk modulus, under a uniform stretch with no relaxation, GPa": 136, "supercell": "120 sites, about 14 Å or more from their images", "formation energy, eV per atom": {"r²SCAN": -0.66, "r²SCAN+rVV10": -0.68, "PBEsol": -0.76, "RPBE": -0.63}, "r²SCAN mean Bader charges, e": {"Zr": 1.41, "Si": -0.71}}, "forms": {"as an interstitial": {"solution energy, eV": {"from diamond": {"static": {"r²SCAN": 2.67, "r²SCAN+rVV10": 2.72, "PBEsol": 2.8, "RPBE": 2.56}}, "from CH₄, leaving H₂": {"static": {"r²SCAN": 4.01, "r²SCAN+rVV10": 3.94, "PBEsol": 4.09, "RPBE": 4.01}, "with zero-point energies": {"r²SCAN": 3.47, "r²SCAN+rVV10": 3.39, "PBEsol": 3.56, "RPBE": 3.48}}}, "agreement": "r²SCAN, r²SCAN+rVV10, PBEsol and RPBE put the static solution energy from diamond from 2.56 to 2.80 eV, a spread of 9% of r²SCAN's value.", "log₁₀ of the solubility in this form": {"under CH₄ and H₂": {"100 °C": {"r²SCAN": -44.3, "r²SCAN+rVV10": -43.3, "PBEsol": -45.5, "RPBE": -44.4}, "400 °C": {"r²SCAN": -22.4, "r²SCAN+rVV10": -21.9, "PBEsol": -23.1, "RPBE": -22.5}, "800 °C": {"r²SCAN": -12.0, "r²SCAN+rVV10": -11.7, "PBEsol": -12.4, "RPBE": -12.1}}}, "r²SCAN's lowest form": {"form": "The guest lies 1.82 Å from the nearest site, which is one of Si.", "guest's nearest atoms' distances, Å": {"Si": [1.85, 1.92, 1.92], "Zr": [2.17, 2.17]}, "guest's Bader charge, e": -2.55, "guest's Bader volume, Å³": 13.4, "quanta of the guest's vibrations, meV": [72, 80, 90], "relaxation volume, Å³": 11.9, "strain energy of the fixed cell, eV": 0.03, "atoms around the guest (x y z from it, Å)": "Si 0.00 -1.85 0.00; Si 1.65 0.98 0.00; Si -1.65 0.98 0.00; Zr 0.00 0.31 -2.15; Zr 0.00 0.31 2.15; Si 1.87 -1.84 -1.91; Si 1.87 -1.84 1.91; Si -1.87 -1.84 -1.91; Si -1.87 -1.84 1.91"}, "other low forms": [{"static energy over that form, eV": {"r²SCAN": 0.13, "r²SCAN+rVV10": 0.13, "PBEsol": 0.08, "RPBE": 0.08}, "in r²SCAN": {"form": "The guest lies 1.83 Å from the nearest site, which is one of Si.", "guest's nearest atoms' distances, Å": {"Si": [1.85, 1.95, 1.95], "Zr": [2.15, 2.15]}, "guest's Bader charge, e": -2.47, "guest's Bader volume, Å³": 13.0, "quanta of the guest's vibrations, meV": [66, 81, 93], "relaxation volume, Å³": 11.8, "strain energy of the fixed cell, eV": 0.03, "atoms around the guest (x y z from it, Å)": "Si 0.00 1.85 0.00; Si 0.00 -1.06 -1.64; Si 0.00 -1.06 1.64; Zr 2.13 -0.29 0.00; Zr -2.13 -0.29 0.00; Si 0.00 -2.90 0.00; Si 1.92 1.86 -1.85; Si 1.92 1.86 1.85; Si -1.92 1.86 -1.85; Si -1.92 1.86 1.85"}}]}, "at the Si vacancy": {"site": "Si has 2 kinds of site, and its lowest vacancy found is on the Wyckoff site 4c with or without the guest.", "lone vacancy's formation energy, eV": {"r²SCAN": 0.84, "r²SCAN+rVV10": 0.94, "PBEsol": 1.29, "RPBE": 0.91}, "solution energy, with the making of the vacancy, eV": {"from diamond": {"static": {"r²SCAN": 1.97, "r²SCAN+rVV10": 2.01, "PBEsol": 2.31, "RPBE": 2.02}}, "from CH₄, leaving H₂": {"static": {"r²SCAN": 3.32, "r²SCAN+rVV10": 3.23, "PBEsol": 3.6, "RPBE": 3.47}, "with zero-point energies": {"r²SCAN": 2.72, "r²SCAN+rVV10": 2.62, "PBEsol": 3.01, "RPBE": 2.89}}}, "binding energy, eV": {"static": {"r²SCAN": 1.54, "r²SCAN+rVV10": 1.65, "PBEsol": 1.78, "RPBE": 1.45}, "with zero-point energies": {"r²SCAN": 1.59, "r²SCAN+rVV10": 1.71, "PBEsol": 1.84, "RPBE": 1.51}}, "agreement": "r²SCAN, r²SCAN+rVV10, PBEsol and RPBE put the static binding energy from 1.45 to 1.78 eV, a spread of 21% of r²SCAN's value.", "log₁₀ of the vacancies per host atom that would trap half of the guests": {"100 °C": {"r²SCAN": -22.3, "r²SCAN+rVV10": -23.9, "PBEsol": -25.6, "RPBE": -21.1}, "400 °C": {"r²SCAN": -12.9, "r²SCAN+rVV10": -13.8, "PBEsol": -14.7, "RPBE": -12.2}, "800 °C": {"r²SCAN": -8.5, "r²SCAN+rVV10": -9.0, "PBEsol": -9.6, "RPBE": -8.0}}, "in r²SCAN": {"form": "The guest is on a site of Si, 0.34 Å from its centre.", "guest's nearest atoms' distances, Å": {"Si": [2.01, 2.01]}, "guest's Bader charge, e": -2.05, "guest's Bader volume, Å³": 16.1, "quanta of the guest's vibrations, meV": [31, 42, 54], "relaxation volume, Å³": -10.3, "strain energy of the fixed cell, eV": 0.02, "atoms around the guest (x y z from it, Å)": "Si 0.00 1.08 1.69; Si 0.00 1.08 -1.69; Zr 1.85 2.01 0.00; Zr -1.85 2.01 0.00; Zr -1.79 -1.14 -1.75; Zr -1.79 -1.14 1.75; Zr 1.79 -1.14 -1.75; Zr 1.79 -1.14 1.75"}}, "at the Zr vacancy": {"lone vacancy's formation energy, eV": {"r²SCAN": 3.66, "r²SCAN+rVV10": 3.74, "PBEsol": 3.68, "RPBE": 3.37}, "solution energy, with the making of the vacancy, eV": {"from diamond": {"static": {"r²SCAN": 5.11, "r²SCAN+rVV10": 5.21, "PBEsol": 5.37, "RPBE": 4.83}}, "from CH₄, leaving H₂": {"static": {"r²SCAN": 6.46, "r²SCAN+rVV10": 6.43, "PBEsol": 6.66, "RPBE": 6.27}, "with zero-point energies": {"r²SCAN": 5.91, "r²SCAN+rVV10": 5.88, "PBEsol": 6.13, "RPBE": 5.74}}}, "binding energy, eV": {"static": {"r²SCAN": 1.21, "r²SCAN+rVV10": 1.24, "PBEsol": 1.11, "RPBE": 1.1}, "with zero-point energies": {"r²SCAN": 1.22, "r²SCAN+rVV10": 1.25, "PBEsol": 1.12, "RPBE": 1.11}}, "agreement": "r²SCAN, r²SCAN+rVV10, PBEsol and RPBE put the static binding energy from 1.10 to 1.24 eV, a spread of 12% of r²SCAN's value.", "log₁₀ of the vacancies per host atom that would trap half of the guests": {"100 °C": {"r²SCAN": -17.3, "r²SCAN+rVV10": -17.7, "PBEsol": -15.8, "RPBE": -15.7}, "400 °C": {"r²SCAN": -9.9, "r²SCAN+rVV10": -10.1, "PBEsol": -9.1, "RPBE": -9.0}, "800 °C": {"r²SCAN": -6.5, "r²SCAN+rVV10": -6.6, "PBEsol": -5.9, "RPBE": -5.9}}, "in r²SCAN": {"form": "The guest lies 1.6 Å from the nearest site, which is one of Zr. Site with no atom of its own within 0.7 Å: Zr (1.6 Å from the guest).", "guest's nearest atoms' distances, Å": {"Si": [1.83, 1.84, 1.84], "Zr": [2.3]}, "guest's Bader charge, e": -2.49, "guest's Bader volume, Å³": 15.7, "quanta of the guest's vibrations, meV": [52, 89, 92], "relaxation volume, Å³": -2.4, "strain energy of the fixed cell, eV": 0.0, "atoms around the guest (x y z from it, Å)": "Si 0.00 -1.82 -0.23; Si 1.59 0.91 -0.08; Si -1.59 0.91 -0.08; Zr 0.00 0.30 -2.28; Si -1.89 -1.79 1.64; Si 1.89 -1.79 1.64; Si -1.85 -1.84 -2.14; Si 1.85 -1.84 -2.14"}}}, "run_times": ["a perfect crystal, relaxed in r²SCAN in VASP, 5 runs (2 to 6 atoms): 68 to 1,151 s each on 32 vCPUs (AMD EPYC, Intel Xeon).", "a perfect crystal, relaxed in PBEsol in VASP, 4 runs (2 to 6 atoms): 35 to 1,003 s each on 32 vCPUs (AMD EPYC).", "a perfect crystal, relaxed in RPBE in VASP, 4 runs (2 to 6 atoms): 33 to 723 s each on 32 vCPUs (AMD EPYC, Intel Xeon).", "a perfect crystal, relaxed in r²SCAN+rVV10 in VASP, 4 runs (2 to 6 atoms): 68 to 1,486 s each on 32 vCPUs (AMD EPYC).", "a reference gas, relaxed in r²SCAN in VASP, with its vibrations, 2 runs (2 to 5 atoms): 197 to 443 s each on 16 vCPUs (AMD EPYC).", "a reference gas, relaxed in PBEsol in VASP, with its vibrations, 2 runs (2 to 5 atoms): 195 to 223 s each on 16 vCPUs (AMD EPYC).", "a reference gas, relaxed in RPBE in VASP, with its vibrations, 2 runs (2 to 5 atoms): 90 to 269 s each on 16 vCPUs (AMD EPYC, Intel Xeon).", "a reference gas, relaxed in r²SCAN+rVV10 in VASP, with its vibrations, 2 runs (2 to 5 atoms): 550 to 2,214 s each on 16 vCPUs (AMD EPYC).", "single points in r²SCAN and r²SCAN+rVV10 in VASP, with Bader charges by critic2, and r²SCAN's levels on the fine mesh, 13 runs (119 to 121 atoms): 3,557 to 8,833 s each on 32 vCPUs (AMD EPYC, Intel Xeon).", "a PBEsol single point in VASP, on the coarse mesh, 13 runs (119 to 121 atoms): 689 to 1,452 s each on 16 vCPUs (AMD EPYC, Intel Xeon).", "a RPBE single point in VASP, on the coarse mesh, 13 runs (119 to 121 atoms): 773 to 1,512 s each on 16 vCPUs (AMD EPYC, Intel Xeon).", "a search for forms and paths with the learned potential PET-MAD-S 1.6, which only proposes structures (121 atoms): 1,619 s on 8 vCPUs (AMD EPYC).", "a search for forms and paths with the learned potential PET-OMat-S 1.0, which only proposes structures (121 atoms): 1,270 s on 8 vCPUs (AMD EPYC).", "the choice of the next runs, with any further paths from the learned potential PET-MAD-S 1.6, 14 runs: 2 to 4 s each on 4 vCPUs (AMD EPYC, Intel Xeon).", "a r²SCAN single point in VASP, to screen a proposed structure, 109 runs (119 to 121 atoms): 588 to 3,028 s each on 16 vCPUs (AMD EPYC, Intel Xeon).", "a r²SCAN relaxation in VASP, with the guest's force constants, 10 runs (120 to 121 atoms): 2,421 to 8,179 s each on 32 vCPUs (AMD EPYC, Intel Xeon).", "a r²SCAN search for a saddle in VASP, with the guest's force constants and a descent to its ends, 10 runs (121 atoms): 4,369 to 15,189 s each on 32 vCPUs (AMD EPYC, Intel Xeon).", "a r²SCAN search for a saddle in VASP, from an elastic band, with the guest's force constants and a descent to its ends, 2 runs (121 atoms): 12,972 to 22,552 s each on 32 vCPUs (AMD EPYC).", "PBEsol single points in VASP, with and without spin, 4 runs (120 to 121 atoms): 1,879 to 2,705 s each on 16 vCPUs (AMD EPYC, Intel Xeon).", "a search for single sites' forms with the learned potential PET-MAD-S 1.6, which only proposes structures, 2 runs (119 atoms): 429 to 802 s each on 4 vCPUs (AMD EPYC).", "a search for single sites' forms with the learned potential PET-OMat-S 1.0, which only proposes structures, 2 runs (119 atoms): 279 to 476 s each on 4 vCPUs (AMD EPYC).", "a r²SCAN relaxation in VASP, 2 runs (119 atoms): 895 to 1,904 s each on 32 vCPUs (AMD EPYC, Intel Xeon).", "a search for the guest's forms at a vacancy with the learned potential PET-MAD-S 1.6, which only proposes structures, 4 runs (120 atoms): 232 to 343 s each on 8 vCPUs (AMD EPYC, Intel Xeon).", "a search for the guest's forms at a vacancy with the learned potential PET-OMat-S 1.0, which only proposes structures, 2 runs (120 atoms): 134 to 176 s each on 8 vCPUs (AMD EPYC)."]}